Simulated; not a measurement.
{"formula": "BaTi4N6", "space_group": "Cmcm", "property": "effective masses", "method": {"name": "r²SCAN without spin–orbit coupling or phonons, as the bare bands' conductivity masses, averaged over each edge's carriers at 300 K", "program": "The DFT code and BoltzTraP2 26.3.1"}, "notes": ["A carrier's mass is the harmonic mean over directions.", "The distance to the next band is the least at one k-point, among the states within 0.1 eV of the edge.", "Coordinates of k are in the reciprocal axes of the conventional cell."], "caution": "Some of these results are doubtful; see the notes after them.", "values": {"electron_mass_mₑ": 1.3, "electron_masses_by_direction_mₑ": {"along a": 0.64, "along b": 2.2, "along c": 2.7}, "electron_density_of_states_mass_mₑ": 2.0, "effective_density_of_conduction_states_at_300_K_per_cm3": 7.1e+19, "conduction_bottom_at": "near k = (0, 0.67, 0)", "distance_to_the_next_conduction_band_eV": 0.0, "hole_mass_mₑ": 1.2, "hole_masses_by_direction_mₑ": {"along a": 0.68, "along b": 1.6, "along c": 2.7}, "hole_density_of_states_mass_mₑ": 2.3, "effective_density_of_valence_states_at_300_K_per_cm3": 8.9e+19, "valence_top_at": "near k = (0.18, 0, 0.08)", "distance_to_the_next_valence_band_eV": 0.0}, "structure": {"cell": {"a": 3.055, "b": 10.178, "c": 16.237}, "sites": [["Ba", "4c", 0, 0.1519, 0.25], ["Ti", "8f", 0, 0.1022, 0.6331], ["Ti", "8f", 0, 0.3701, 0.5458], ["N", "4a", 0, 0, 0], ["N", "4c", 0, 0.8631, 0.25], ["N", "8f", 0, 0.2618, 0.0804], ["N", "8f", 0, 0.4768, 0.64]], "relaxed_in": "r²SCAN", "starting_structure": "a guess, made by putting other elements into a known structure and scaling its cell"}, "ground_state": {"method": "r²SCAN", "program": "dft", "energy_above_hull_meV_per_atom": 137, "magnetic_order": "none"}, "notes_on_the_results": {"notes": ["The gap of these bands, 0.55 eV, is well under HSE06's with spin–orbit coupling, 1.07, so their edges may be other states than the real ones, or have other shapes.", "The remaining notes are on the crystal's structure and ground state.", "At its size, the gap in r²SCAN is typically 20 to 40% too narrow, by our tests, and can be under half the real one."], "on_the_method": {"known_error": "These bands' gap is far from HSE06's, which our tests don't cover, and a light band's mass can then be off by a factor of two or more."}}, "run_times": {"this_property": ["r²SCAN single point with band energies, 6 runs (22 atoms, 80 k-points): from 9 s (bands at 54 k-points) to 36 s (bands at 212 k-points) on 16 vCPUs, summing to 2.4 min.", "r²SCAN single point with band energies (22 atoms, 80 k-points, bands at 2 k-points): 18 s on 4 vCPUs (AMD EPYC).", "BoltzTraP2, band interpolation and Boltzmann transport (22 atoms, 8 bands, 718 irreducible k-points): 23 s on 4 vCPUs (AMD EPYC).", "Together these used 40 vCPU-minutes."]}}